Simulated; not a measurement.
{"material": "Cmcm SnSe(010) on P6₃mc InN(11-20)", "family": "junctions of semiconductors and insulators", "design": {"substrate": "InN", "film": "SnSe Cmcm", "fit": 1}, "method": "One abrupt interface between two stoichiometric slabs in vacuum, at 0 K, with the film strained to the substrate. Indices are on the axes of each space group's standard setting. Each crystal was relaxed beforehand in r²SCAN+rVV10 in VASP. The learned potential PET-MAD ranked its faces and endings, and with D3 chose the arrangement, and but for magnetic metals and some other magnets set the film's thinning and inner displacements and each slab's far face, which DFT holds as they are. r²SCAN+rVV10 in our DFT code (PAW, 480 eV, dipole correction) relaxed up to 6 Å on each side of the interface, and the same atoms of each slab alone, for up to three pairs of endings. The values are those of the pair with the highest work of separation less the cost of its two cuts, which is the potential's less what the bare slabs gain in DFT. Band edges are those of the unstrained bulk crystals in HSE06, plus any spin–orbit shift from r²SCAN in VASP, lined up by the atoms' potentials in each slab's middle, and followed to the interface along any field there.", "check_against_measurements": {"summary": "The valence offsets were compared with published measurements on 103 pairs, whatever face was measured, and the conduction offsets on 40, many of them derived from measured gaps. They were 0.91 and 0.93 eV off (root mean square). Half of the valence offsets were within 0.38 eV, but 19 missed by over 1 eV, and the worst by 3.9 eV. Sorted afterwards, those with a face that is said to be made neutral by a partly filled plane, or with a warning of a field, did no better than predicting no change, and those with a gap of over 6 eV were about 1.2 eV off. The work and the dipole are unchecked. About a fifth of the library was added after this comparison: most of its magnets, ordered alloys and semimetals, every crystal of over 24 atoms, and those with Pr, Nd or a noble gas.", "properties": {"valence offset": {"bar": "missed, with a mean error in a change of 0.92 eV, against a bar of 0.35 and 1.76 for predicting no change", "least_change_taken_as_resolved": "0.95 eV"}, "conduction offset": {"bar": "missed, with a mean error in a change of 0.70 eV, against a bar of 0.35 and 1.42 for predicting no change", "least_change_taken_as_resolved": "0.95 eV"}}}, "known_limit": "Our DFT code often warns that a k-mesh, which is shifted off Γ, lacks the crystal's symmetry. For 107 bulk crystals with that warning, the HSE06 gaps were within 0.1 eV of VASP's. Its effect on the slabs is untested.", "warnings": ["Nothing tests how far the two crystals would react in time, or whether this interface could be grown. Other faces, endings or oxygen contents can give very different values."], "caution": "Some of these results are doubtful; see the notes after them.", "substrate": {"formula": "InN", "space_group": "P6_3mc", "lattice_lengths_A": [3.54, 3.54, 5.723], "face": "(11-20)", "cells_in_the_ending": 1, "outer_planes_before_relaxing": "In₂N₂, In₂N₂ at 1.8 Å", "on_the_relaxed_bare_face": "each element's outermost atom lies at a depth of 0.0 Å for N and 0.2 Å for In", "hse06_gap_eV": 0.68, "r2scan_rvv10_gap_without_spin_orbit_coupling_eV": 0.04, "spin_orbit_coupling_included": true, "bare_ionisation_energy_eV": 5.96, "bare_electron_affinity_eV": 5.27}, "film": {"formula": "SnSe", "space_group": "Cmcm", "lattice_lengths_A": [4.255, 11.738, 4.228], "face": "(010)", "cells_in_the_ending": 1, "outer_planes_before_relaxing": "SnSe, SnSe at 2.8 Å", "on_the_relaxed_bare_face": "each element's outermost atom lies at a depth of 0.0 Å for Sn and 0.4 Å for Se", "note": "The lattice lengths are the unstrained crystal's, and the bare levels the strained film's.", "hse06_gap_eV": 0.49, "r2scan_rvv10_gap_without_spin_orbit_coupling_eV": 0.32, "spin_orbit_coupling_included": true, "bare_ionisation_energy_eV": 4.37, "bare_electron_affinity_eV": 3.88}, "fit": "2 cells of SnSe(010) on 1 of InN(11-20), with [10-1] along [0001], in 35.1 Å² and 84 atoms; the film is strained by +2.2% and −4.6% in the plane and +0.8% along its normal", "values": {"valence_offset_eV": 1.19, "conduction_offset_eV": 1.0, "work_of_separation_J_per_m2": 1.26, "shortest_distance_across_A": 2.28, "interface_dipole_eV": -0.4, "alignment": "a broken gap (type III), with the lower conduction edge in InN and the higher valence edge in SnSe"}, "standard_errors": {"valence_offset_eV": 0.2, "conduction_offset_eV": 0.2, "interface_dipole_eV": 0.2}, "definitions": {"valence_offset_eV": "The film's valence edge less the substrate's.", "conduction_offset_eV": "The film's conduction edge less the substrate's.", "work_of_separation_J_per_m2": "The energy to part the interface into two relaxed slabs, with the film still strained.", "shortest_distance_across_A": "The shortest distance between an atom of the substrate and one of the film.", "interface_dipole_eV": "How far joining raises the film's levels against the substrate's, from where a common vacuum level puts them.", "standard_errors": "Rough allowances for tied endings, a field in a slab, charge in r²SCAN's bands or a semimetal's gap on the k-mesh. They aren't statistical, and leave out the method's own error."}, "search": ["the learned potential PET-MAD, with D3's dispersion, relaxed 32 placings, and has a work of separation of 1.28 J/m² for this one", "InN ends, before relaxing and in one cell of its face, in In₂N₂, In₂N₂ at 1.8 Å", "SnSe ends, before relaxing and in one cell of its face, in SnSe, SnSe at 2.8 Å"], "other_endings": [], "bonding": "shortest distance across 2.28 Å (Sn–N, the film's atom first); contacts within 1.17 times their covalent radii and 0.7 Å of both atoms' shortest: Sn–N 5.7 per nm² at 2.28 Å, Se–In 5.7 per nm² at 2.65–2.66 Å", "structure": {"cell_A": [[5.723, 0.0, 0.0], [0.0, 6.132, 0.0], [0.0, 0.0, 60.48]], "symbols": "In In N N In In N N In In N N In In N N In In N N In In N N In In N N In In N N In In N N In In N N In In N N In In N N In In N N Sn Se Se Sn Sn Se Se Sn Sn Se Se Sn Sn Se Se Sn Sn Se Se Sn Sn Se Se Sn Sn Se Se Sn Sn Se Se Sn", "substrate_atoms": 52, "positions_from_the_learned_potential_A": [[5.6, 3.88, 8.07], [2.74, 2.25, 8.07], [3.57, 4.13, 7.82], [0.71, 2.0, 7.82], [0.01, 0.99, 9.57], [2.87, 5.14, 9.58], [3.57, 1.03, 9.62], [0.71, 5.1, 9.62], [0.0, 4.08, 11.41], [2.87, 2.05, 11.41], [3.56, 4.1, 11.38], [0.7, 2.03, 11.38], [0.01, 1.02, 13.15], [2.87, 5.11, 13.15], [3.57, 1.02, 13.15], [0.7, 5.11, 13.15], [0.01, 4.09, 14.92], [2.87, 2.04, 14.92], [3.57, 4.09, 14.92], [0.7, 2.04, 14.92], [0.01, 1.02, 16.7], [2.87, 5.11, 16.7], [3.57, 1.02, 16.7], [0.7, 5.11, 16.7], [0.01, 4.09, 18.47], [2.87, 2.04, 18.47], [3.57, 4.09, 18.47], [0.7, 2.04, 18.47], [0.01, 1.02, 20.24], [2.87, 5.11, 20.24], [3.57, 1.02, 20.24], [0.7, 5.11, 20.24], [0.01, 4.09, 22.01], [2.87, 2.04, 22.01], [3.57, 4.09, 22.01], [0.7, 2.04, 22.01], [0.01, 1.02, 23.78], [2.87, 5.11, 23.78], [3.57, 1.02, 23.78], [0.7, 5.11, 23.78], [5.72, 4.08, 25.51], [2.86, 2.05, 25.51], [3.56, 4.09, 25.57], [0.7, 2.04, 25.57], [5.71, 1.0, 27.31], [2.85, 5.13, 27.31], [3.55, 1.03, 27.3], [0.69, 5.11, 27.31], [5.69, 4.02, 28.96], [2.83, 2.11, 28.96], [3.53, 4.14, 29.11], [0.67, 2.0, 29.1], [2.13, 3.1, 52.66], [2.16, 0.32, 52.29], [2.15, 3.38, 49.94], [2.06, 0.02, 49.57], [3.48, 1.57, 46.71], [0.7, 1.82, 46.36], [3.56, 1.82, 43.98], [0.62, 1.57, 43.63], [2.05, 3.1, 40.79], [2.13, 0.29, 40.45], [2.13, 3.35, 38.06], [2.05, 0.04, 37.72], [3.07, 1.15, 34.93], [3.24, 4.63, 34.43], [3.34, 1.39, 31.47], [0.42, 1.5, 31.28], [4.99, 0.03, 52.66], [5.02, 3.39, 52.29], [5.01, 0.31, 49.94], [4.92, 3.09, 49.57], [0.62, 4.63, 46.71], [3.56, 4.89, 46.36], [0.7, 4.89, 43.98], [3.48, 4.63, 43.63], [4.91, 0.03, 40.79], [4.99, 3.35, 40.45], [4.99, 0.29, 38.06], [4.91, 3.1, 37.72], [0.22, 4.22, 34.92], [0.38, 1.56, 34.42], [0.48, 4.69, 31.49], [3.28, 4.63, 31.29]], "relaxed_positions_A": [[5.6, 3.88, 8.07], [2.74, 2.25, 8.07], [3.57, 4.13, 7.82], [0.71, 2.0, 7.82], [0.01, 0.99, 9.57], [2.87, 5.14, 9.58], [3.57, 1.03, 9.62], [0.71, 5.1, 9.62], [0.0, 4.08, 11.41], [2.87, 2.05, 11.41], [3.56, 4.1, 11.38], [0.7, 2.03, 11.38], [0.01, 1.02, 13.15], [2.87, 5.11, 13.15], [3.57, 1.02, 13.15], [0.7, 5.11, 13.15], [0.01, 4.09, 14.92], [2.87, 2.04, 14.92], [3.57, 4.09, 14.92], [0.7, 2.04, 14.92], [0.01, 1.02, 16.7], [2.87, 5.11, 16.7], [3.57, 1.02, 16.7], [0.7, 5.11, 16.7], [0.01, 4.09, 18.47], [2.87, 2.04, 18.47], [3.57, 4.09, 18.47], [0.7, 2.04, 18.47], [0.01, 1.02, 20.24], [2.87, 5.11, 20.24], [3.57, 1.02, 20.24], [0.7, 5.11, 20.24], [0.01, 4.09, 22.01], [2.87, 2.04, 22.01], [3.57, 4.09, 22.01], [0.7, 2.04, 22.01], [0.01, 1.02, 23.78], [2.87, 5.11, 23.78], [3.57, 1.02, 23.78], [0.7, 5.11, 23.78], [5.72, 4.08, 25.52], [2.86, 2.05, 25.52], [3.55, 4.1, 25.56], [0.69, 2.03, 25.56], [5.72, 1.0, 27.33], [2.86, 5.12, 27.33], [3.56, 1.02, 27.3], [0.69, 5.1, 27.31], [5.69, 4.02, 28.99], [2.83, 2.1, 28.98], [3.54, 4.12, 29.1], [0.68, 2.0, 29.1], [2.12, 3.08, 52.53], [2.15, 0.3, 52.16], [2.14, 3.36, 49.82], [2.06, 0.0, 49.44], [3.47, 1.55, 46.58], [0.7, 1.8, 46.24], [3.56, 1.8, 43.85], [0.61, 1.55, 43.51], [2.04, 3.08, 40.67], [2.13, 0.27, 40.32], [2.13, 3.34, 37.94], [2.04, 0.02, 37.59], [3.1, 1.19, 34.79], [3.27, 4.64, 34.42], [3.37, 1.4, 31.48], [0.45, 1.52, 31.31], [4.98, 0.01, 52.53], [5.02, 3.37, 52.16], [5.0, 0.3, 49.82], [4.92, 3.07, 49.44], [0.61, 4.62, 46.58], [3.56, 4.87, 46.24], [0.7, 4.87, 43.85], [3.47, 4.62, 43.51], [4.91, 0.02, 40.67], [4.99, 3.34, 40.32], [4.99, 0.27, 37.94], [4.9, 3.08, 37.59], [0.25, 4.26, 34.79], [0.41, 1.58, 34.41], [0.5, 4.74, 31.49], [3.31, 4.61, 31.32]], "largest_force_eV_per_A": 0.015}, "notes_on_the_results": {"warnings": ["The slab of InN carries a field, by which its levels are put 0.13 eV lower at the interface than in its middle. The values are less sure for that.", "r²SCAN all but closes InN's gap, so its edges are less sure.", "In r²SCAN's narrower gaps the two crystals' bands overlap, so charge that passes between them may make the offsets too small.", "In the joined cell, through much of the slab of SnSe, some distances between neighbours have changed by about 0.3 Å beyond any strain, so it may no longer have the structure that is named."]}, "run_times": ["structure search with the learned potential PET-MAD and D3 (84 atoms): 159 s on 16 vCPUs (AMD EPYC).", "r²SCAN+rVV10 potentials and edges of a bulk crystal in our DFT code, 2 runs (4 atoms): 4 to 6 s each on 16 vCPUs (AMD EPYC).", "HSE06 band edges of a bulk crystal in our DFT code, 2 runs (4 atoms): 6 to 9 s each on 16 vCPUs (AMD EPYC).", "r²SCAN+rVV10 relaxation of a slab in our DFT code, 3 runs (32 to 84 atoms): 39 to 261 s each on 16 vCPUs (AMD EPYC).", "r²SCAN+rVV10 single point of a slab in our DFT code, 3 runs (32 to 84 atoms): 29 to 158 s each on 16 vCPUs (AMD EPYC, Intel Xeon)."]}